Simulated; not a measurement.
{"series": "Pairs of Li on a site of Mg with a defect on a site of O in rock-salt MgO, at the charge -1", "what_changes": "the partner", "about": "These values are gathered from the members' own records, and the series may have further members that aren't given here. A pair of members is compared in the methods that have both. The methods disagree on it if two put it in opposite orders, each by more than any stated margin, and it's otherwise too close to tell if one is within that margin. Signs are counted likewise. A percentage is null where the mean size is within the margin. Agreement between methods doesn't show that they're right.", "quantities": [{"quantity": "the relaxation volume with the Fermi level tied to the valence band's edge, in Å³", "methods_and_checks": ["Plane-wave PAW DFT, from supercells' stresses, with each method on its own lattice. Against measurements, and as a share of their mean size, HSE06 missed the volumes of 12 dopants in Si, Ge, GaAs and diamond by 20% on average, the pressure shifts of 16 levels in Si, Ge, GaAs and InP by 19%, and the traceless dipoles of 6 defects in Si and diamond by 26%, with every clear sign right. Most of those levels' shifts are largely the band's own. No other host was checked, and so no oxide or nitride."], "members": [{"member": "N on a site of O", "HSE06": 3.4, "DD-r²SCAN": 3.4, "r²SCAN": 3.2}, {"member": "a vacancy of O", "HSE06": 2.5, "DD-r²SCAN": 2.4, "r²SCAN": 2.3}], "agreement": {"margin": 0.7, "all methods": {"on_each_member's_sign": {"agree": 2, "disagree": 0}, "on_each_pair's_order": {"agree": 1, "disagree": 0}}, "DD-r²SCAN against HSE06": {"on_each_member's_sign": {"agree": 2, "disagree": 0}, "on_each_pair's_order": {"agree": 1, "disagree": 0}, "mean_difference": -0.05, "mean_absolute_difference_as_percent_of_the_mean_size": 1.7, "mean_absolute_difference_in_changes_between_members_as_percent_of_their_mean_size": 11.1}, "r²SCAN against HSE06": {"on_each_member's_sign": {"agree": 2, "disagree": 0}, "on_each_pair's_order": {"agree": 1, "disagree": 0}, "mean_difference": -0.2, "mean_absolute_difference_as_percent_of_the_mean_size": 6.8, "mean_absolute_difference_in_changes_between_members_as_percent_of_their_mean_size": 0.0}}}]}